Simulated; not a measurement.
{"formula": "BaAu2Te2", "space_group": "I4_1/amd", "property": "orbital make-up of the electronic states", "method": {"name": "r²SCAN+rVV10, with Löwdin's projections of the states", "program": "our DFT code", "known_error": "In our tests on 61 crystals, our DFT code and VASP agreed within 0.05 eV on a centre and 1 point on a share nine times in ten, but another choice of orbitals often changes a share by 10 to 60% of itself, and typically moves a centre by 0.1 eV, or by 0.3 for an early metal's d and 0.7 for a metal's p."}, "notes": ["Our DFT code projects the states on free atoms' orbitals, made orthogonal by Löwdin's method, and our own script averages over energy, so counts and shares are approximate.", "A shell's centre is the mean energy of the middle 80% of its filled states, over all its element's atoms, and its marks are the means around their 10% and 90% points. Its count includes its share of the bonds, so a formally empty shell has one too.", "Energies are from the valence-band top, and states are counted down to −12 eV, or −17 for Ba 5p, Te 5s and Te 5p. A shell may have gaps between its marks, so its centre is a mean and needn't be a level. Weight in a distant band can pull a mark far out, and the centre too.", "The shares of the highest filled and the lowest empty state are means over any states that are degenerate with them. Those within 0.3 eV can differ, since a flatter band nearby can outweigh that state.", "The rest of the states lies in shells that aren't named, such as most elements' outer s, or in no orbital, as between the atoms. Most metals' empty p shells aren't projected on, so their neighbours' counts and shares take in part of that weight.", "The empty d shell of Ba is projected on for the shares, and not for the counts.", "The d shell of Ba is wide enough to take in part of the neighbours' states, so its weight in the filled states can be too high.", "These states are calculated without spin–orbit coupling, which would split Au 5d, Ba 5p and Te 5p.", "The remaining notes are on the crystal's structure and ground state.", "The gap in r²SCAN+rVV10 is typically 20 to 30% too narrow, by our tests."], "caution": "The crystal's structure or ground state is in some doubt; see the notes after the results.", "structure": {"origin_choice": 2, "cell": {"a": 6.929, "c": 14.36}, "sites": [["Ba", "4a", 0, 0.75, 0.125], ["Au", "8d", 0, 0, 0.5], ["Te", "8e", 0, 0.25, 0.1164]], "relaxed_in": "r²SCAN+rVV10", "starting_structure": "a guess, made by putting other elements into another crystal's structure, and relaxing or resizing it with learned potentials"}, "values": {"filled_shells": {"Ba 5p": {"electrons_per_atom": 6.0, "centre_eV": -13.25, "lower_mark_eV": -13.4, "upper_mark_eV": -12.7}, "Au 5d": {"electrons_per_atom": 9.8, "centre_eV": -2.97, "lower_mark_eV": -4.4, "upper_mark_eV": -1.7}, "Te 5s": {"electrons_per_atom": 1.8, "centre_eV": -10.87, "lower_mark_eV": -11.8, "upper_mark_eV": -8.0}, "Te 5p": {"electrons_per_atom": 4.9, "centre_eV": -2.22, "lower_mark_eV": -4.8, "upper_mark_eV": -0.7}}, "shares_within_0.3_eV_of_the_valence_band_top_percent": {"Te 5p": 71, "Au 5d": 20, "Ba 5d": 5, "the rest": 4}, "shares_within_0.3_eV_of_the_conduction_band_bottom_percent": {"Ba 5d": 66, "Te 5p": 8, "Au 5d": 2, "the rest": 23}, "shares_of_the_highest_filled_state_percent": {"Te 5p": 78, "Au 5d": 20, "the rest": 3}, "shares_of_the_lowest_empty_state_percent": {"Ba 5d": 69, "Te 5p": 7, "Au 5d": 2, "the rest": 22}}, "ground_state": {"method": "r²SCAN+rVV10", "program": "our DFT code", "energy_above_hull_meV_per_atom": 101, "magnetic_order": "none"}, "notes_on_the_results": {"notes": ["The highest energy at which Ba 5p holds most of the states is −13.15 eV, and the next band begins 1.55 eV above that.", "The remaining notes are on the crystal's structure and ground state.", "Another structure of this formula, one built by analogy with a form of BaAg₂Te₂, in space group Pnma, lies 49 meV per atom below the crystal."]}, "run_times": {"this_property": ["Our DFT code, r²SCAN+rVV10 single point with density of states, 2 runs (10 atoms, 4×4×4 k-mesh, 9×9×9 k-mesh for the density of states): 18 to 24 s each on 16 vCPUs (AMD EPYC).", "Of these, the runs added for the analysis of the shells (methods run: r²SCAN+rVV10) used 4.8 vCPU-minutes.", "Of these, the runs added for the analysis of the band edges (methods run: r²SCAN+rVV10) used 6.4 vCPU-minutes.", "A calculation may also rest on runs that weren't added for it."]}}